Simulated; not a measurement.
{"reaction": "RhCl(CO)2 + SiH2Cl2 → RhH(CO)2 + SiHCl3", "what": "Exchange of ligands in the gas: Cl on Rh changes places with H on the Si of SiH2Cl2.", "about": "One reaction of two uncharged molecules in the gas. The first is a precursor for atomic layer or chemical vapour deposition, a fragment of one or the product of its earlier exchanges, and the other a co-reactant, etchant, by-product or radical that it may meet. Such reactions run where doses overlap, and are only analogues of those on a surface. The reaction was listed by rule, so the same pair may react faster in another way, and its molecules may never have been made. Each is taken as a monomer, though some, such as BH3 and many of Al's, dimerise. Formulas show which atoms are joined, and no multiple bonds.", "method": {"program": "PySCF 2.15.1, in Gaussian basis sets with density fitting. Elements beyond Kr have scalar-relativistic core potentials, and lighter ones no relativity.", "search": "The learned potential OrbMol-v2 searched each molecule's shapes, conformers and spins. It sought the path from random guesses with the bonds half made, and by drawing the free molecules together, and followed each saddle down on both sides. Isomers of one complex are taken to interconvert freely.", "structures": "The lowest few forms of each molecule and the lowest path's saddles were relaxed in ωB97X-D3(BJ), in def2-TZVP with def2-SVP on C and H. So were that path's intermediates, and the reactants' complex and the deepest one where the potential binds them by over 34 kJ/mol, in one whole spin. That functional also gave the harmonic vibrations (by finite differences), the dipoles, the Mayer bond orders and the Hirshfeld charges, whose free atoms are spherical, spin-restricted Hartree–Fock ones.", "energies": "Single points on those structures in def2-TZVPD, with no counterpoise correction. ωB97M-V is the main method, and each molecule has the spin that is lowest in it. Open shells are unrestricted, and so is a singlet saddle, pair's complex or molecule with a partly filled d shell, where ωB97X-D3(BJ) finds that lower. Those states were tested for stability only in that functional, from which the others start. The d⁰ molecules of Cr, Ru and Os were tested too, unless a doubt says otherwise, but are taken as open shells only where all four functionals prefer that by 8 kJ/mol or more, since exact exchange favours it. Other singlet molecules are restricted and untested. r²SCAN has no exact exchange, and usually puts barriers too low. Spin–orbit coupling is left out, but for the levels of free O, OH and halogen atoms, which are from separate first-order PBE0 runs in our DFT code.", "CCSD(T)": "On restricted Hartree–Fock orbitals with a frozen core, in def2-TZVPP, plus MP2's change on going to def2-QZVPP. It isn't extrapolated to a complete basis. Transition metals' outer s and p shells, and the d shells of Ga to Br and In to I, are correlated in these valence bases with no counterpoise correction, which overbinds their saddles and complexes (by up to 26 kJ/mol, or 39%, in a few tests in MP2).", "thermal_terms": "Ideal gases at 1 bar, of rigid rotors with unscaled harmonic vibrations, each in one conformer. The entropy of modes under about 100 cm⁻¹ is damped by Grimme's formula. All the methods share these terms.", "rates": "Transition-state theory from the free reactants over each saddle, with Eckart's tunnelling. That is in series with their meeting, as hard spheres 5 Å across, and with the products' parting, by detailed balance with such a meeting (or for a single product, with its falling apart at kT/h). They're forward rates, in the limit of high pressure, with any complex in a steady state. An error of 10 kJ/mol changes one eightfold at 300 °C. The shared entropies' error can be tenfold too, and isn't in the spread."}, "known_errors": ["Against measurements on small molecules, ωB97M-V missed three of our five marks. Its reaction enthalpies are off by 7 kJ/mol on average (8%) in 27 cases with no transition metal, which passed, and by 20 (24%) in 14 with one, which missed. Its 16 rates of abstraction are off threefold on average, which passed. Its 12 other rates are off twentyfold, and their changes between like cases by 106%, which missed. The worst are its only two of transition metals: Ti(NMe2)4 with NH3 is ten million times too slow, for no known reason, and Fe(CO)4 with H2, which changes spin, 20,000 times too fast. Its 20 activation energies are off by 7 kJ/mol (42%), which missed. In that order CCSD(T), which lacks that Ti case, is off by 6%, 16%, elevenfold, eightfold and 21%. Four more cases have no calculated rate. Nearly all the rates are of silanes and germanes, and none is of Mo, W, Ru, Rh or Ir, nor of an exchange between centres, a silylation, an addition to an oxo or a transfer of O.", "In 47 random cases with a rate, most of them small, a separate search from other random starts gave one over ten times higher in 1 (2%), by 300,000 times, and over ten times lower in 2.", "DFT refines only the potential's lowest saddle for a stage, unless that fails. "], "molecules": {"RhCl(CO)2": {"spin": "singlet", "reacting_bonds": ["Rh–Cl 2.24 Å, order 0.84"], "charges_e": ["Rh +0.27"], "dipole_D": 3.4, "symmetry_number": 1}, "SiH2Cl2": {"spin": "singlet", "reacting_bonds": ["Si–H 1.47 Å, order 0.94"], "charges_e": ["Si +0.35"], "dipole_D": 1.23, "symmetry_number": 2}, "RhH(CO)2": {"spin": "singlet", "reacting_bonds": ["Rh–H 1.52 Å, order 0.92"], "charges_e": ["Rh +0.08"], "dipole_D": 1.56, "symmetry_number": 1}, "SiHCl3": {"spin": "singlet", "reacting_bonds": ["Si–Cl 2.03 Å, order 1.22"], "charges_e": ["Si +0.35"], "dipole_D": 0.83, "symmetry_number": 3}}, "reaction_enthalpy_at_298_K_kJ_mol": {"ωB97M-V": -14.3, "PW6B95-D3(BJ)": -9.8, "PBE0-D3(BJ)": -8.2, "r²SCAN-D4": -0.3, "CCSD(T)": -7.9, "range": "14.0 kJ/mol, 173% of their mean size", "signs": "too near zero to tell"}, "of_which_zero_point_kJ_mol": -3.9, "reaction_entropy_at_298_K_J_mol_K": 3.5, "ωB97M-V_reaction_free_energy_at_1_bar_kJ_mol": {"100 °C": -15.8, "200 °C": -16.5, "300 °C": -17.2, "400 °C": -18.1}, "paths": [{"whole_spin": "singlet", "tries": 192, "path": "The lowest found. A lower one may exist.", "stages": [{"no_barrier": "On the potential the free reactants can fall together into an intermediate with no barrier. ωB97X-D3(BJ) single points at 18 places on that approach, from +1 to -120 kJ/mol over those molecules in their lowest spins, show none over 4 kJ/mol, though one between two of them wouldn't show, and that functional and basis tend to bind more than ωB97M-V does."}, {"saddle_between": "an intermediate that of the reacting bonds has only the old Rh–Cl and the new Rh–H and the products' complex, by descents in DFT", "imaginary_mode_cm-1": "50i", "enthalpy_over_the_free_reactants_at_298_K_kJ_mol": {"ωB97M-V": -56.4, "PW6B95-D3(BJ)": -53.7, "PBE0-D3(BJ)": -55.3, "r²SCAN-D4": -53.9, "CCSD(T)": -50.1, "range": "6.3 kJ/mol, 12% of their mean size", "signs": "agree"}, "of_which_zero_point_kJ_mol": -0.8, "entropy_at_298_K_J_mol_K": -181.8, "parting": ["Rh–Cl 2.45 Å, order 0.45", "Si–H 3.55 Å, order 0.00"], "forming": ["Rh–H 1.56 Å, order 0.90", "Si–Cl 2.16 Å, order 0.85"], "other_bonds_between_the_two": ["Rh–Si 2.49 Å, order 0.62"], "charge_on_the_first_reactants_atoms_e": 0.12, "structure_Å": "Rh 0.00 0.00 0.00; C 1.10 -0.34 -1.57; O 1.69 -0.48 -2.53; C -1.28 0.73 1.25; O -2.04 1.22 1.92; Cl 1.16 -1.52 1.53; Cl -2.04 -2.39 1.81; Si -0.51 -2.39 0.47; H -1.05 -2.27 -0.90; H -0.86 0.81 -1.02; Cl 0.24 -4.31 0.38"}], "lowest_complexes_found": [{"what": "the products' complex", "enthalpy_over_the_free_reactants_at_298_K_kJ_mol": {"ωB97M-V": -111.5, "PW6B95-D3(BJ)": -98.3, "PBE0-D3(BJ)": -107.9, "r²SCAN-D4": -105.7, "range": "13.2 kJ/mol, 12% of their mean size", "signs": "agree"}, "entropy_at_298_K_J_mol_K": -175.7, "parting": ["Rh–Cl 3.73 Å, order 0.02", "Si–H 3.69 Å, order 0.00"], "forming": ["Rh–H 1.62 Å, order 0.87", "Si–Cl 2.04 Å, order 1.20"], "other_bonds_between_the_two": ["Rh–Si 2.29 Å, order 0.90", "Rh–H 1.66 Å, order 0.56"], "charge_on_the_first_reactants_atoms_e": 0.16}, {"what": "an intermediate that of the reacting bonds has only the old Rh–Cl and the new Rh–H", "enthalpy_over_the_free_reactants_at_298_K_kJ_mol": {"ωB97M-V": -96.6, "PW6B95-D3(BJ)": -83.7, "PBE0-D3(BJ)": -90.0, "r²SCAN-D4": -90.2, "range": "12.9 kJ/mol, 14% of their mean size", "signs": "agree"}, "entropy_at_298_K_J_mol_K": -174.9, "parting": ["Rh–Cl 2.32 Å, order 0.92", "Si–H 2.00 Å, order 0.22"], "forming": ["Rh–H 1.57 Å, order 0.74", "Si–Cl 4.31 Å, order 0.05"], "other_bonds_between_the_two": ["Rh–Si 2.27 Å, order 1.01"], "charge_on_the_first_reactants_atoms_e": 0.11}]}], "rates": {"°C": [100, 200, 300, 400], "log10_rate_constant_cm3_per_molecule_and_s": {"ωB97M-V": [-9.6, -9.9, -10.6, -11.2], "PW6B95-D3(BJ)": [-9.6, -10.1, -10.8, -11.4], "PBE0-D3(BJ)": [-9.6, -10.0, -10.7, -11.3], "r²SCAN-D4": [-9.8, -10.1, -10.8, -11.4], "CCSD(T)": [-9.7, -10.4, -11.2, -11.7], "range": [0.2, 0.5, 0.6, 0.5]}, "ωB97M-V_log10_chance_per_collision": [0.0, -0.4, -1.1, -1.8], "ωB97M-V_limited_at_300_°C_by": "a saddle", "ωB97M-V_tunnelling_factor_at_the_highest_saddle": [1.0, 1.0, 1.0, 1.0]}, "doubts": ["Some of these results are doubtful; see the notes after them."], "notes_on_the_results": {"doubts": ["Its highest saddle lies below the free reactants in electronic energy, where transition-state theory overstates the rate."]}, "run_times": ["search over shapes, conformers and spins, with the learned potential OrbMol-v2, 4 runs (5 to 6 atoms): 13 to 26 s each on 4 vCPUs (AMD EPYC, Intel Xeon).", "ωB97X-D3(BJ) relaxations and vibrations, and single points in four functionals, in PySCF, 2 runs (6 atoms): 927 to 1,873 s each on 16 vCPUs (AMD EPYC).", "ωB97X-D3(BJ) relaxations and vibrations, and single points in four functionals, in PySCF (5 atoms): 66 s on 4 vCPUs (AMD EPYC).", "ωB97X-D3(BJ) relaxations and vibrations, and single points in four functionals, in PySCF (5 atoms): 83 s on 8 vCPUs (Intel Xeon).", "search for a reaction's path, with the learned potential OrbMol-v2, 2 runs (11 atoms): 232 to 550 s each on 16 vCPUs (AMD EPYC).", "ωB97X-D3(BJ) single points along a path, in PySCF (11 atoms): 791 s on 8 vCPUs (AMD EPYC).", "ωB97X-D3(BJ) saddle search and vibrations, and single points in four functionals, in PySCF (11 atoms): 4,097 s on 8 vCPUs (AMD EPYC).", "ωB97X-D3(BJ) relaxation of a complex, its vibrations, and single points in four functionals, in PySCF, 3 runs (11 atoms): 1,099 to 1,369 s each on 8 vCPUs (AMD EPYC).", "CCSD(T) in a triple-zeta basis, and MP2 in that and a quadruple-zeta one, in PySCF (11 atoms): 3,185 s on 32 vCPUs (AMD EPYC).", "CCSD(T) in a triple-zeta basis, and MP2 in that and a quadruple-zeta one, in PySCF, 2 runs (6 atoms): 528 to 564 s each on 8 vCPUs (AMD EPYC).", "CCSD(T) in a triple-zeta basis, and MP2 in that and a quadruple-zeta one, in PySCF, 2 runs (5 atoms): 63 to 143 s each on 4 vCPUs (AMD EPYC)."]}